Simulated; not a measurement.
{"formula": "TlTaPS5", "space_group": "C2/m", "property": "Bader charges", "method": {"name": "r²SCAN+rVV10, with Bader's analysis of the density", "program": "our DFT code", "known_error": "In our tests on over 100 crystals, our DFT code's and VASP's mean charges of an element differed by 0.01 e in the median, and by about 0.3 e at most, in perchlorates, where our DFT code's match a calculation with all the electrons."}, "notes": ["Sites are numbered by element in the order of the structure's list, and are given only where an element's atoms differ by 0.05 e or more.", "A Bader charge is not an oxidation state: in a salt it's usually smaller, and in an alloy it also counts how the atoms share the space.", "Our own script averages the atoms' charges, and gives any maximum of the density on a bond between two like atoms of a non-metal or metalloid to those atoms.", "The values leave out spin–orbit coupling.", "The remaining notes are on the crystal's structure and ground state.", "Without spin–orbit coupling, a narrow gap in r²SCAN+rVV10 of a compound of Sb, Te, Hg or Tl can be too wide as well as too narrow."], "values": {"mean_charges_e": {"Tl": 0.69, "Ta": 1.88, "P": 1.64, "S": -0.84}, "charges_of_unlike_sites_e": {"S1": -0.88, "S2": -0.91, "S3": -0.85, "S4": -0.79}, "mean_basin_volumes_Å3": {"Tl": 31.2, "Ta": 12.9, "P": 9.8, "S": 28.0}}, "structure": {"cell": {"a": 17.836, "b": 6.95, "c": 6.377, "beta": 100.74}, "sites": [["Tl", "4i", 0.2252, 0, 0.2139], ["Ta", "4g", 0, 0.2023, 0], ["P", "4i", 0.367, 0, 0.7781], ["S", "4i", 0.074, 0, 0.8246], ["S", "4i", 0.2539, 0, 0.7215], ["S", "4i", 0.4155, 0, 0.099], ["S", "8j", 0.087, 0.2616, 0.3446]], "relaxed_in": "r²SCAN+rVV10", "starting_structure": "a guess, made by putting other elements into another crystal's structure, and relaxing or resizing it with learned potentials"}, "ground_state": {"method": "r²SCAN+rVV10", "program": "our DFT code", "energy_above_hull_meV_per_atom": 13, "magnetic_order": "none"}, "run_times": {"this_property": ["Our DFT code, r²SCAN+rVV10 single point with Bader charges (16 atoms, 120 k-points): 18 s on 16 vCPUs (Intel Xeon)."]}}